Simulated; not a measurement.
{"formula": "Ba5Bi2O10", "space_group": "Cc", "property": "surface energy and band edges", "of": {"face": "(1 1 1)", "terminations": ["BaO, with BaO at 0.16 Å and 2 O at 0.29 Å beneath it as cut", "O, with Ba at 0.29 Å beneath it as cut"]}, "method": {"name": "r²SCAN on a slab", "program": "dft"}, "notes": ["The cut breaks 17.5 Ba–O (2.50 to 3.34 Å) bonds per nm², besides 2.5 Ba–O (3.38 to 3.47 Å) contacts, for the two new faces together.", "The slab's two sides differ, so its energy and stress are their means, and any pair of numbers is in the order of the terminations.", "The slab is bare and stoichiometric. A learned potential (PET-OMat) chose its cut.", "The values leave out spin–orbit coupling.", "The remaining notes are on the crystal's structure and ground state.", "The gap in r²SCAN is typically 20 to 30% too narrow, by our tests."], "caution": "Some of these results are doubtful; see the notes after them.", "values": {"mean_surface_energy_J_per_m2": null, "ionisation_energy_eV": null, "electron_affinity_eV": null}, "structure": {"cell": {"a": 6.254, "b": 10.869, "c": 18.474, "beta": 88.55}, "sites": [["Ba", "4a", 0, 0.0088, 0], ["Ba", "4a", 0.0223, 0.0145, 0.7442], ["Ba", "4a", 0.0226, 0.3175, 0.8951], ["Ba", "4a", 0.0475, 0.3409, 0.3507], ["Ba", "4a", 0.505, 0.1685, 0.6235], ["Bi", "4a", 0.0241, 0.3473, 0.7042], ["Bi", "4a", 0.4951, 0.1716, 0.0416], ["O", "4a", 0.0899, 0.4811, 0.2439], ["O", "4a", 0.182, 0.2136, 0.4779], ["O", "4a", 0.2532, 0.3829, 0.6112], ["O", "4a", 0.2119, 0.2353, 0.0032], ["O", "4a", 0.2562, 0.2541, 0.7586], ["O", "4a", 0.2699, 0.1843, 0.2745], ["O", "4a", 0.3157, 0.067, 0.1256], ["O", "4a", 0.4463, 0.4184, 0.3729], ["O", "4a", 0.5182, 0.0174, 0.9781], ["O", "4a", 0.4655, 0.3077, 0.132]], "relaxed_in": "r²SCAN", "starting_structure": "a guess, made by putting other elements into another crystal's structure, and relaxing or resizing it with learned potentials", "slab": {"atoms": 102, "thickness_A": 15.7, "surface_cell": {"a": 6.27, "b": 19.35, "gamma": 81.4}}}, "ground_state": {"method": "r²SCAN", "program": "dft", "energy_above_hull_meV_per_atom": 5, "magnetic_order": "none"}, "notes_on_the_results": {"notes": ["As cut, the slab has an electric field inside, from a polar cut or from charge that passes between its sides, and it wasn't relaxed. Another termination of this face needn't have one. Such a field tilts a slab's levels, and makes its energy depend on its thickness. So its figures are unreliable, and none is given as a value.", "The remaining notes are on the crystal's structure and ground state.", "The crystal's relaxation moved far from the starting structure."], "on_the_method": {"known_error": "None applies, since it gives no value."}}, "run_times": {"this_property": ["The learned potential PET-OMat, first guess at the structure, which DFT may not use (34 atoms): 15 s on 4 vCPUs (Intel Xeon).", "The learned potential PET-OMat, screening and relaxations of candidate slabs, 5 runs: from 1.9 min (at most 128 atoms, 1 face) to 11 min (at most 128 atoms, 12 faces) on 16 vCPUs, summing to 21 min.", "r²SCAN relaxation in a fixed cell, 6 runs (cell with vacuum): from 44 s (68 atoms, 3 k-points, 7 steps) to 4.1 min (136 atoms, 6 k-points, 9 steps) on 16 vCPUs, summing to 9.1 min.", "r²SCAN single point, 25 runs: from 16 s (34 atoms, 40 k-points) to 13 min (136 atoms, 45 k-points, cell with vacuum) on 16 vCPUs, summing to 75 min.", "r²SCAN single point with band energies, 3 runs (8 k-points, cell with vacuum): from 2.9 min (102 atoms, bands at 11 k-points) to 3.8 min (136 atoms, bands at 17 k-points) on 16 vCPUs (AMD EPYC), summing to 9.6 min.", "r²SCAN single point with band energies, 2 runs (34 atoms, bands at 1 k-point): 29 s (12 k-points) and 34 s (16 k-points) on 4 vCPUs (AMD EPYC).", "HSE06 single point with band energies (34 atoms, 16 k-points, bands at 1 k-point): 57 s on 32 vCPUs (AMD EPYC).", "HSE06 single point, 2 runs (68 atoms, cell with vacuum): 56 s (2 k-points) and 2.5 min (4 k-points) on 16 vCPUs (AMD EPYC).", "Together these used 32 vCPU-hours.", "These runs were for 7 cuts of its faces together."]}}